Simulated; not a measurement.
{"film": "amorphous InGaZnO₄ of low density (4.75 g/cm³)", "defect": "one added O", "series": "Added O atoms in amorphous InGaZnO₄ of low density (4.75 g/cm³), from site to site", "method": "Plane-wave PAW DFT in our DFT code, at the one k-point (¼, ¼, ¼) and at the film's own fixed lattice. r²SCAN found the structures, with the middle of a smooth cutoff at 330 eV in the searches and then at 540 eV. HSE06, DD-PBE0 and HISS are single points at those structures, at 510 eV. DD-PBE0 has 1/ε∞ = 0.337 of exact exchange, by the film's calculated ε∞, and HISS is a double range-separated hybrid. An even number of electrons was relaxed without spin, and then tested for a lower magnetic state in r²SCAN, but in the hybrids only at a peroxide's saddles with a narrow gap. \"HSE06, relaxed\" is no single point, but has each structure converged again in HSE06. At each charge DFT relaxed starting structures about the site. Where a first round of those gave a form of the wanted sort, with an even number of electrons, a learned potential proposed more. The lowest form of that sort was taken, which needn't be the lowest in the cell. Where hops were searched, it then settled, step by step, into any lower minimum that it reaches with its charge kept, either over less than 0.2 eV or, if that minimum is no hop away, by a way no higher than its lowest hop. The film wasn't annealed about it. At −2 the added O is an oxide ion like the rest, and is taken to be the one that is left over when all O are matched to the perfect film's sites by the least movement. At 0 two O are bonded, as a peroxide. The first starts lay within about 3.5 Å of the chosen O, and were followed wherever they relaxed to. The charge −1, which has one hole within 4.2 Å of the added O, was searched from their forms. A single hole counts as trapped if two atoms have at least 0.45 of its spin in r²SCAN, by Hirshfeld's moments. r²SCAN tends to spread a hole, and to distort the film too little about it. It may find none where a hybrid would, and the hybrids' single points may bind one too weakly. That, or a missed form, would make the correlation energy U too low. So a hole was also relaxed in HSE06 directly, with the metals pushed back from one O near the defect, and the spin set there. It began from r²SCAN's lowest minimum, or from the form with no hole, and r²SCAN's starts may include its result. In \"HSE06, relaxed\", levels and comparisons between sites take the lower of the two forms, unless that hole went over 4.2 Å away. Where it's over 0.1 eV the lower, those comparisons leave out the other methods' values that involve this charge, as a film's means always do. They leave out those values in every method where HSE06's hole didn't stay at the defect, and r²SCAN's lies over 0.2 eV above one that spread or went elsewhere. A hop moves the defect by over 1.5 Å, or changes which anions are bonded to each other. It keeps its charge all the way, and in r²SCAN has a barrier back of at least 0.15 eV. Ways on which the charge leaves for a band weren't aimed at, and don't count. An oxide ion often moves by pushing on the next, so any O within 3 Å of it may make that move. But where the spare's own place moves no more than 1.5 Å, it's called a rearrangement, and isn't ranked among the ion's hops. A peroxide's paths were searched without spin, so a lower one on which its two holes part would be missed. A hop's barrier is r²SCAN's highest saddle over the start, with no zero-point energy or correction for images. Where it has several, those within 0.1 eV of that one were tested too, and some lower ones, as where its prefactor is large. So was every saddle at which a peroxide's bond is over 1.6 Å long, or shared with a third O, as the hybrids raise those. Its rate adds the waiting time over any of them that lengthens the wait by a quarter or more in some method. An untested one may still be the slowest. A rate is along that one way, and counts no time in any minimum but the start. A hop's end may fall further. A single hop may be undone, so these aren't the activation energies of diffusion. Climbing-image nudged elastic bands (NEBs) ran towards the likeliest neighbouring minima. A saddle was sought at each hump, and any that converged was relaxed down both sides, until saddles, or NEBs with no hump, joined the two ends, or a few rounds had run. The lowest hops found are given, with each sort of end in turn. Rates are from harmonic transition-state theory with quantum modes and no thermal expansion, times Skodje and Truhlar's tunnelling factor for a parabolic barrier. A prefactor is one saddle's rate divided by exp(−barrier/kT), so it includes the zero-point energy, which the barrier leaves out. Every method's rate has r²SCAN's prefactor, in which any other mode within 15 cm⁻¹ of zero counts as 15. The modes are the whole cell's, at the lower cutoff. Structures and charges are r²SCAN's. A way that was still unjoined after a few rounds of NEBs was dropped, unless those put it under every joined hop, in which case more were run. In, Ga and Zn count as bonded to O, F or N within 2.65, 2.35 and 2.5 Å, and to Cl within 0.35 more. Two anions are bonded within 2.1 Å, or 2.3 with Cl. A metal's count of O leaves out an added O₂. Its bond to O is broken or made if it passes that length by 0.15 Å on both sides.", "film's_making": "The film is modelled by 8 cubic, periodic and stoichiometric cells of 168 atoms, with no surface and no hydrogen of their own. A learned potential cooled each from a melt, at 10 K/ps from 1,900 to 700 K, in a swollen box that it then released, which left it less dense, with wider voids. r²SCAN relaxed the cells to zero pressure, though a cube keeps a shear stress of about 1 GPa, and aged them: it put a vacancy (neutral, and +2) or a proton at each O, or a hydride beside each metal atom, relaxed, undid that and relaxed again, and kept any form that was over 0.04 eV lower with no O–O or metal–metal bond. A wider search can still find lower ones. A sputtered or ALD film isn't made so, and its structure may differ.", "known_errors": "At 14 sites of seven such defects in two compositions, r²SCAN's search was repeated with about twice the starts and paths. Two, of F and Cl in an O's place, found lower starts and hadn't ended. Of the others' 14 lowest barriers, eight stayed within 0.05 eV, and six fell, by 3 to 23%, so a lower hop is often missed. Converged again in cells four times as large, in r²SCAN at the lower cutoff, 13 barriers moved by 0.06 eV (root mean square; 4% of their mean), and one of them by about 20%. Another, which moves 26 atoms, didn't converge there. At the same structures, 94 r²SCAN barriers, none of them O₂'s, differed in VASP by 0.05 eV (root mean square; 4% of their mean), and the oxide ion's by 9%. Against the RPA at the same structures, 131 barriers of F, Cl, N₂ and the oxide ion differed by 8% in r²SCAN, 4% in HSE06, 5% in DD-PBE0 and 14% in HISS (root mean squares, over their mean of 1.3 eV). But 31 of a peroxide were on average 5% under the RPA's in r²SCAN, and 28% over it in HSE06, 33% in DD-PBE0 and 55% in HISS. These defects' prefactors weren't tested, and nor was the harmonic approximation.", "lab_check": "We know of no measured barrier or rate that is surely this defect's, so these values are unchecked.", "cell": {"atoms": "In24 Ga24 Zn24 O96", "side_Å": 13.84, "film's_density_g/cm³": 4.75}, "site": "cell 6, site 84, an O that was chosen at random, apart from its cell's others", "charges": [{"charge": "−2", "start": {"it_is": "an oxide ion", "its_anions": [{"atom": "O", "its_metals_(and_how_many_O_each_has)": "Ga at 1.80 Å (4 O), Ga at 1.90 Å (5 O), In at 2.27 Å (5 O)", "Bader_charge_e": -1.34}]}, "other_charges'_lowest_forms,_with_electrons_at_the_conduction_edge": {"0": {"away_Å": 6.3, "over_this_start,_with_that_move_but_no_barrier_eV": {"r²SCAN": 2.13, "HSE06": 2.41, "DD-PBE0": 3.61, "HISS": 3.07, "HSE06, relaxed": 2.44}}, "−1": {"away_Å": 0.2, "over_this_start,_with_that_move_but_no_barrier_eV": {"HSE06, relaxed": 1.53}}}, "search": "43 relaxations at neighbouring places, 38 NEBs and 52 saddles, some of which may be the same", "hops": [{"hop": "the spare oxide ion moves on", "the_spare's_place_moves,_whichever_O_takes_it,_by_Å": 3.29, "saddles_on_the_way": 2, "film's_change": {"furthest_move": "O by 1.73 Å", "move_over_0.5_Å": "3 O, 1 Ga and 1 Zn", "bonds_broken": "3 In–O and 1 Ga–O", "bonds_made": "3 In–O"}, "saddle": {"its_unstable_mode_moves_most": "O", "moving_O's_metals": "Ga at 1.79 Å (4 O), Ga at 1.88 Å (5 O), In at 2.34 Å (5 O)", "atoms_within_3.5_Å_of_the_moving_O_xyz": "O 0.00 0.00 0.00; Ga -1.25 1.16 -0.54; Ga 1.07 -1.01 1.17; In 1.76 1.17 -1.01; O 2.46 -0.67 -0.27; O -0.01 2.16 -1.51; O -0.12 -2.49 1.08; O 1.43 -0.02 2.64; In -1.15 -2.80 -0.75; O -2.46 2.01 0.53; O -2.61 0.78 -1.74; O 2.33 2.44 0.50", "imaginary_wavenumber_cm⁻¹": 42}, "end": {"it_is": "an oxide ion", "its_anions": [{"atom": "O", "its_metals_(and_how_many_O_each_has)": "Ga at 1.85 Å (4 O), In at 2.04 Å (6 O), In at 2.22 Å (5 O)", "Bader_charge_e": -1.27}]}, "end_over_the_start_eV": {"r²SCAN": -0.06, "HSE06": -0.14, "DD-PBE0": -0.18, "HISS": -0.23}, "barrier_eV": {"r²SCAN": 0.31, "HSE06": 0.33, "DD-PBE0": 0.33, "HISS": 0.37, "HSE06, relaxed": 0.32}, "barrier's_range_across_methods": {"eV": 0.06, "percent_of_their_mean": 17}, "zero-point_change_eV": 0.0, "rates": {"100 °C": {"prefactor_THz": 1.3, "log10_of_the_rate_per_second": {"r²SCAN": 7.9, "HSE06": 7.7, "DD-PBE0": 7.6, "HISS": 7.1, "HSE06, relaxed": 7.8}, "range_in_decades": 0.8}, "250 °C": {"prefactor_THz": 1.4, "log10_of_the_rate_per_second": {"r²SCAN": 9.1, "HSE06": 9.0, "DD-PBE0": 8.9, "HISS": 8.6, "HSE06, relaxed": 9.1}, "range_in_decades": 0.6}, "400 °C": {"prefactor_THz": 1.4, "log10_of_the_rate_per_second": {"r²SCAN": 9.8, "HSE06": 9.7, "DD-PBE0": 9.7, "HISS": 9.4, "HSE06, relaxed": 9.7}, "range_in_decades": 0.4}}, "notes": ["At the end, relaxing in HSE06 led to another structure, with a move of 1.3 Å, so that has no value."]}, {"hop": "the spare oxide ion moves on", "the_spare's_place_moves,_whichever_O_takes_it,_by_Å": 3.11, "saddles_on_the_way": 3, "film's_change": {"furthest_move": "Zn by 1.63 Å", "move_over_0.5_Å": "1 Zn, 6 O and 4 In", "bonds_broken": "5 In–O, 2 Ga–O and 1 Zn–O", "bonds_made": "3 In–O, 1 Ga–O and 2 Zn–O"}, "saddle": {"its_unstable_mode_moves_most": "O", "moving_O's_metals": "Ga at 1.79 Å (5 O), Zn at 1.86 Å (4 O)", "atoms_within_3.5_Å_of_the_moving_O_xyz": "O 0.00 0.00 0.00; Ga -0.32 -0.10 -1.76; Zn 1.69 0.34 0.69; O 1.97 -1.80 0.76; O 0.10 -1.97 -2.02; O -0.67 1.74 -2.14; In 0.28 -3.09 -0.38; O 2.55 1.98 -0.20; In 0.30 3.11 -0.91; O -1.89 -0.39 -2.78; O 1.14 0.07 -3.27", "imaginary_wavenumber_cm⁻¹": 87}, "end": {"it_is": "an oxide ion", "its_anions": [{"atom": "O", "its_metals_(and_how_many_O_each_has)": "Ga at 1.83 Å (4 O), Zn at 2.07 Å (4 O), In at 2.18 Å (5 O)", "Bader_charge_e": -1.24}]}, "end_over_the_start_eV": {"r²SCAN": 0.31, "HSE06": 0.34, "DD-PBE0": 0.37, "HISS": 0.46, "HSE06, relaxed": 0.32}, "barrier_eV": {"r²SCAN": 0.6, "HSE06": 0.59, "DD-PBE0": 0.61, "HISS": 0.69, "HSE06, relaxed": 0.58}, "barrier's_range_across_methods": {"eV": 0.11, "percent_of_their_mean": 18}, "zero-point_change_eV": -0.01, "other_saddles_that_slow_it": [{"over_r²SCAN's_highest_eV": {"r²SCAN": 0.0, "HSE06": -0.01, "DD-PBE0": -0.01, "HISS": -0.01}, "imaginary_wavenumber_cm⁻¹": 66, "zero-point_change_eV": -0.01, "prefactor_THz": {"100 °C": 2.7, "250 °C": 2.6, "400 °C": 2.6}}, {"over_r²SCAN's_highest_eV": {"r²SCAN": -0.08, "HSE06": -0.14, "DD-PBE0": -0.21, "HISS": -0.29}, "imaginary_wavenumber_cm⁻¹": 134, "zero-point_change_eV": 0.02, "prefactor_THz": {"100 °C": 0.86, "250 °C": 0.96, "400 °C": 1.0}}], "rates": {"100 °C": {"prefactor_THz": 1.8, "log10_of_the_rate_per_second": {"r²SCAN": 3.8, "HSE06": 4.1, "DD-PBE0": 3.8, "HISS": 2.7, "HSE06, relaxed": 4.2}, "range_in_decades": 1.5}, "250 °C": {"prefactor_THz": 1.7, "log10_of_the_rate_per_second": {"r²SCAN": 6.1, "HSE06": 6.3, "DD-PBE0": 6.1, "HISS": 5.4, "HSE06, relaxed": 6.4}, "range_in_decades": 1.1}, "400 °C": {"prefactor_THz": 1.7, "log10_of_the_rate_per_second": {"r²SCAN": 7.4, "HSE06": 7.6, "DD-PBE0": 7.4, "HISS": 6.8, "HSE06, relaxed": 7.6}, "range_in_decades": 0.8}}, "notes": ["Its rates count the other saddles given too, while the barrier and the prefactor beside them are those of r²SCAN's highest alone. A height over it is from single points at both saddles, as the search left them, with spin tested only at a narrow gap. Relaxed HSE06 takes HSE06's."]}], "barriers_of_the_other_hops_that_were_found,_in_r²SCAN_at_the_lower_cutoff_eV": [0.96, 1.08, 1.9, 2.31], "notes": ["r²SCAN's search also met a minimum 0.25 eV under the start, with the defect 3.6 Å away and 14 of the atoms moved by over 0.5 Å. That may be a gain of the film's own."]}, {"charge": "0", "start": {"it_is": "a peroxide ion", "bonds": ["O–O at 1.506 Å"], "its_anions": [{"atom": "O", "its_metals_(and_how_many_O_each_has)": "Ga at 1.91 Å (5 O), Ga at 1.91 Å (4 O)", "Bader_charge_e": -0.75}, {"atom": "O", "its_metals_(and_how_many_O_each_has)": "Zn at 2.02 Å (4 O)", "Bader_charge_e": -0.67}]}, "other_charges'_lowest_forms,_with_electrons_at_the_conduction_edge": {"−1": {"away_Å": 6.1, "over_this_start,_with_that_move_but_no_barrier_eV": {"HSE06, relaxed": -0.9}}, "−2": {"away_Å": 6.3, "over_this_start,_with_that_move_but_no_barrier_eV": {"r²SCAN": -2.13, "HSE06": -2.41, "DD-PBE0": -3.61, "HISS": -3.07, "HSE06, relaxed": -2.44}}}, "search": "36 relaxations at neighbouring places, 10 NEBs and 13 saddles, some of which may be the same", "hops": [{"hop": "the O–O bond passes to another pair of O", "saddles_on_the_way": 1, "film's_change": {"furthest_move": "O by 1.40 Å", "move_over_0.5_Å": "2 O and 1 Zn", "bonds_made": "2 Zn–O"}, "saddle": {"its_unstable_mode_moves_most": "O", "bonds": ["O–O at 1.854 Å"], "its_anions": [{"atom": "O", "its_metals_(and_how_many_O_each_has)": "Zn at 1.88 Å (4 O), Ga at 1.90 Å (5 O), Zn at 2.14 Å (4 O)", "Bader_charge_e": -0.97}, {"atom": "O", "its_metals_(and_how_many_O_each_has)": "Zn at 1.99 Å (4 O), Ga at 2.06 Å (5 O)", "Bader_charge_e": -0.69}], "moving_O's_metals": "Zn at 1.99 Å (4 O), Ga at 2.06 Å (5 O)", "atoms_within_3.5_Å_of_the_moving_O_xyz": "O 0.00 0.00 0.00; O 0.77 1.66 -0.30; Zn -0.51 0.76 -1.77; Ga 0.19 1.41 1.49; O -1.71 -1.29 0.16; Ga -2.41 0.36 0.49; O -1.52 0.93 2.06; O -2.21 1.27 -1.14; O 1.71 0.55 2.23; O 0.81 0.14 -2.88; Ga -1.27 -2.41 1.53; Zn 2.27 -0.84 -2.02; O -0.06 -1.67 2.88; O 0.30 -3.25 0.72; Zn 2.48 2.09 -0.96; Ga 1.71 -1.23 2.69", "imaginary_wavenumber_cm⁻¹": 290}, "end": {"it_is": "a peroxide ion", "bonds": ["O–O at 1.503 Å"], "its_anions": [{"atom": "O", "its_metals_(and_how_many_O_each_has)": "Ga at 1.89 Å (4 O), Zn at 1.93 Å (4 O)", "Bader_charge_e": -0.76}, {"atom": "O", "its_metals_(and_how_many_O_each_has)": "Zn at 2.12 Å (4 O), Zn at 2.16 Å (5 O)", "Bader_charge_e": -0.67}]}, "end_over_the_start_eV": {"r²SCAN": 0.01, "HSE06": 0.01, "DD-PBE0": 0.03, "HISS": 0.07, "HSE06, relaxed": 0.01}, "barrier_eV": {"r²SCAN": 0.99, "HSE06": 1.38, "DD-PBE0": 1.55, "HISS": 1.71, "HSE06, relaxed": 1.39}, "barrier's_range_across_methods": {"eV": 0.72, "percent_of_their_mean": 52}, "zero-point_change_eV": -0.05, "rates": {"100 °C": {"prefactor_THz": 13.0, "log10_of_the_rate_per_second": {"r²SCAN": -0.3, "HSE06": -5.5, "DD-PBE0": -7.9, "HISS": -10.0, "HSE06, relaxed": -5.6}, "range_in_decades": 9.8}, "250 °C": {"prefactor_THz": 10.0, "log10_of_the_rate_per_second": {"r²SCAN": 3.5, "HSE06": -0.3, "DD-PBE0": -1.9, "HISS": -3.5, "HSE06, relaxed": -0.4}, "range_in_decades": 7.0}, "400 °C": {"prefactor_THz": 9.4, "log10_of_the_rate_per_second": {"r²SCAN": 5.6, "HSE06": 2.7, "DD-PBE0": 1.3, "HISS": 0.1, "HSE06, relaxed": 2.6}, "range_in_decades": 5.4}}}], "barriers_of_the_other_hops_that_were_found,_in_r²SCAN_at_the_lower_cutoff_eV": [1.49, 1.54, 1.72, 1.74, 1.84, 1.91], "notes": ["In r²SCAN, HSE06, DD-PBE0, HISS and relaxed HSE06, another charge's lowest form lies under the top of every hop that was found, so it may sooner change its charge in a film that has free electrons. Doing so in place may take more."]}], "note_on_the_runs": "A run of rough relaxations has up to four, with the time of all and the steps of the longest.", "run_times": ["rough r²SCAN relaxations of a search, in our DFT code, 21 runs (169 atoms): 459 to 2,760 s each on 4 vCPUs (AMD EPYC, AMD EPYC 9755, Intel Xeon).", "rough r²SCAN bands, with their saddles and descents, in our DFT code, 48 runs (169 atoms): 461 to 6,745 s each on 4 vCPUs (AMD EPYC, AMD EPYC 9755, Intel Xeon).", "r²SCAN saddle search and single point, in our DFT code, 3 runs (169 atoms): 280 to 478 s each on 8 vCPUs (AMD EPYC, AMD EPYC 9755).", "single points in HSE06, DD-PBE0, HISS, with the search for lower states, in our DFT code, 6 runs (169 atoms): 42 to 60 s each on one H100.", "HSE06 saddle search and single point, in our DFT code, 3 runs (169 atoms): 34 to 38 s each on one H100.", "r²SCAN relaxation and single point, in our DFT code, 3 runs (169 atoms): 241 to 291 s each on 8 vCPUs (AMD EPYC 9755).", "HSE06 relaxation and single point, in our DFT code, 3 runs (169 atoms): 26 to 31 s each on one H100.", "the whole cell's rough r²SCAN force constants, by finite differences, in our DFT code, 8 runs (169 atoms): 198 to 265 s each on one H100.", "single points in r²SCAN, HSE06, DD-PBE0, HISS, with the search for lower states, in our DFT code, 5 runs (169 atoms): 47 to 63 s each on one H100."]}